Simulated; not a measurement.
{"reaction": "W(NH2)F5 + NH3 → W(NH2)2F4 + HF", "what": "Protolysis in the gas: the NH2 of NH3 takes the place of F on W, and that leaves with its H.", "about": "One reaction of two uncharged molecules in the gas. The first is a precursor for atomic layer or chemical vapour deposition, a fragment of one or the product of its earlier exchanges, and the other a co-reactant, etchant, by-product or radical that it may meet. Such reactions run where doses overlap, and are only analogues of those on a surface. The reaction was listed by rule, so the same pair may react faster in another way, and its molecules may never have been made. Each is taken as a monomer, though some, such as BH3 and many of Al's, dimerise. Formulas show which atoms are joined, and no multiple bonds.", "method": {"program": "PySCF 2.15.1, in Gaussian basis sets with density fitting. Elements beyond Kr have scalar-relativistic core potentials, and lighter ones no relativity.", "search": "The learned potential OrbMol-v2 searched each molecule's shapes, conformers and spins. It sought the path from random guesses with the bonds half made, and by drawing the free molecules together, and followed each saddle down on both sides. Isomers of one complex are taken to interconvert freely.", "structures": "The lowest few forms of each molecule and the lowest path's saddles were relaxed in ωB97X-D3(BJ), in def2-TZVP with def2-SVP on C and H. So were that path's intermediates, and the reactants' complex and the deepest one where the potential binds them by over 34 kJ/mol, in one whole spin. That functional also gave the harmonic vibrations (by finite differences), the dipoles, the Mayer bond orders and the Hirshfeld charges, whose free atoms are spherical, spin-restricted Hartree–Fock ones. A structure that is marked as repeated is ωB97X-V's instead, as are its vibrations.", "energies": "Single points on those structures in def2-TZVPD, with no counterpoise correction. ωB97M-V is the main method, and each molecule has the spin that is lowest in it. Open shells are unrestricted, and so is a singlet saddle, pair's complex or molecule with a partly filled d shell, where ωB97X-D3(BJ) finds that lower. Those states were tested for stability only in that functional, from which the others start. The d⁰ molecules of Cr, Ru and Os were tested too, unless a doubt says otherwise, but are taken as open shells only where all four functionals prefer that by 8 kJ/mol or more, since exact exchange favours it. Other singlet molecules are restricted and untested. r²SCAN has no exact exchange, and usually puts barriers too low. Spin–orbit coupling is left out, but for the levels of free O, OH and halogen atoms, which are from separate first-order PBE0 runs in our DFT code.", "CCSD(T)": "On restricted Hartree–Fock orbitals with a frozen core, in def2-TZVPP, plus MP2's change on going to def2-QZVPP. It isn't extrapolated to a complete basis. Transition metals' outer s and p shells, and the d shells of Ga to Br and In to I, are correlated in these valence bases with no counterpoise correction, which overbinds their saddles and complexes (by up to 26 kJ/mol, or 39%, in a few tests in MP2).", "thermal_terms": "Ideal gases at 1 bar, of rigid rotors with unscaled harmonic vibrations, each in one conformer. The entropy of modes under about 100 cm⁻¹ is damped by Grimme's formula. All the methods share these terms.", "rates": "Transition-state theory from the free reactants over each saddle, with Eckart's tunnelling. That is in series with their meeting, as hard spheres 5 Å across, and with the products' parting, by detailed balance with such a meeting (or for a single product, with its falling apart at kT/h). They're forward rates, in the limit of high pressure, with any complex in a steady state. An error of 10 kJ/mol changes one eightfold at 300 °C. The shared entropies' error can be tenfold too, and isn't in the spread."}, "known_errors": ["Against measurements on small molecules, ωB97M-V missed three of our five marks. Its reaction enthalpies are off by 7 kJ/mol on average (8%) in 27 cases with no transition metal, which passed, and by 20 (24%) in 14 with one, which missed. Its 16 rates of abstraction are off threefold on average, which passed. Its 12 other rates are off twentyfold, and their changes between like cases by 106%, which missed. The worst are its only two of transition metals: Ti(NMe2)4 with NH3 is ten million times too slow, for no known reason, and Fe(CO)4 with H2, which changes spin, 20,000 times too fast. Its 20 activation energies are off by 7 kJ/mol (42%), which missed. In that order CCSD(T), which lacks that Ti case, is off by 6%, 16%, elevenfold, eightfold and 21%. Four more cases have no calculated rate. Nearly all the rates are of silanes and germanes, and none is of Mo, W, Ru, Rh or Ir, nor of an exchange between centres, a silylation, an addition to an oxo or a transfer of O.", "In 47 random cases with a rate, most of them small, a separate search from other random starts gave one over ten times higher in 1 (2%), by 300,000 times, and over ten times lower in 2.", "DFT refines only the potential's lowest saddle for a stage, unless that fails. "], "molecules": {"W(NH2)F5": {"spin": "singlet", "reacting_bonds": ["W–F 1.84 Å, order 1.06"], "charges_e": ["W +0.92"], "dipole_D": 3.95, "symmetry_number": 2}, "NH3": {"spin": "singlet", "reacting_bonds": ["H–N 1.01 Å, order 1.00"], "dipole_D": 1.7, "symmetry_number": 3}, "W(NH2)2F4": {"spin": "singlet", "reacting_bonds": ["W–N 1.93 Å, order 1.34"], "charges_e": ["W +0.86"], "dipole_D": 5.47, "symmetry_number": 1}, "HF": {"spin": "singlet", "reacting_bonds": ["H–F 0.93 Å, order 0.97"], "dipole_D": 1.9, "symmetry_number": 1}}, "reaction_enthalpy_at_298_K_kJ_mol": {"ωB97M-V": 42.0, "PW6B95-D3(BJ)": 38.5, "PBE0-D3(BJ)": 36.9, "r²SCAN-D4": 50.0, "CCSD(T)": 29.3, "range": "20.7 kJ/mol, 53% of their mean size", "signs": "agree"}, "of_which_zero_point_kJ_mol": -1.0, "reaction_entropy_at_298_K_J_mol_K": -9.7, "ωB97M-V_reaction_free_energy_at_1_bar_kJ_mol": {"100 °C": 45.4, "200 °C": 46.0, "300 °C": 46.3, "400 °C": 46.5}, "paths": [{"whole_spin": "singlet", "tries": 240, "path": "The lowest found. A lower one may exist.", "stages": [{"repeated": "So it was repeated in ωB97X-V, which gave any structure and vibrations here. ", "saddle_between": "the reactants' complex and the products' complex, by descents in DFT", "imaginary_mode_cm-1": "159i", "enthalpy_over_the_free_reactants_at_298_K_kJ_mol": {"ωB97M-V": 60.1, "PW6B95-D3(BJ)": 59.6, "PBE0-D3(BJ)": 54.0, "r²SCAN-D4": 56.3, "CCSD(T)": 55.0, "range": "6.1 kJ/mol, 11% of their mean size", "signs": "agree"}, "of_which_zero_point_kJ_mol": 7.1, "entropy_at_298_K_J_mol_K": -162.4, "parting": ["W–F 2.69 Å, order 0.20", "H–N 1.54 Å, order 0.21"], "forming": ["W–N 2.07 Å, order 0.94", "H–F 1.00 Å, order 0.76"], "charge_on_the_first_reactants_atoms_e": -0.09, "structure_Å": "W 0.00 0.00 0.00; F 0.98 -0.97 1.23; F 2.65 0.38 -0.24; F -1.59 0.61 -0.84; F 0.42 -1.26 -1.28; F 0.24 1.51 1.04; N -1.44 -0.87 0.92; H -1.26 -1.51 1.69; H -2.42 -0.74 0.69; N 0.74 1.26 -1.46; H 2.13 0.91 -0.92; H 0.54 0.97 -2.41; H 0.45 2.23 -1.36"}], "lowest_complexes_found": [{"what": "the reactants' complex", "enthalpy_over_the_free_reactants_at_298_K_kJ_mol": {"ωB97M-V": -61.8, "PW6B95-D3(BJ)": -62.6, "PBE0-D3(BJ)": -59.3, "r²SCAN-D4": -61.5, "range": "3.3 kJ/mol, 5% of their mean size", "signs": "agree"}, "entropy_at_298_K_J_mol_K": -154.0, "parting": ["W–F 1.92 Å, order 0.88", "H–N 1.01 Å, order 0.96"], "forming": ["W–N 2.30 Å, order 0.49", "H–F 2.20 Å, order 0.00"], "charge_on_the_first_reactants_atoms_e": -0.28}]}], "rates": {"°C": [100, 200, 300, 400], "log10_rate_constant_cm3_per_molecule_and_s": {"ωB97M-V": [-23.3, -21.4, -20.0, -19.1], "PW6B95-D3(BJ)": [-23.2, -21.3, -20.0, -19.1], "PBE0-D3(BJ)": [-22.5, -20.7, -19.5, -18.6], "r²SCAN-D4": [-22.8, -20.9, -19.7, -18.8], "CCSD(T)": [-22.6, -20.8, -19.6, -18.7], "range": [0.8, 0.7, 0.5, 0.5]}, "ωB97M-V_log10_chance_per_collision": [-14.0, -12.1, -10.9, -10.0], "ωB97M-V_limited_at_300_°C_by": "a saddle", "ωB97M-V_tunnelling_factor_at_the_highest_saddle": [1.0, 1.0, 1.0, 1.0]}, "run_times": ["search over shapes, conformers and spins, with the learned potential OrbMol-v2, 4 runs (2 to 11 atoms): 12 to 42 s each on 4 vCPUs (AMD EPYC).", "ωB97X-D3(BJ) relaxations and vibrations, and single points in four functionals, in PySCF, 2 runs (9 to 11 atoms): 395 to 820 s each on 8 vCPUs (AMD EPYC).", "ωB97X-D3(BJ) relaxations and vibrations, and single points in four functionals, in PySCF, 2 runs (2 to 4 atoms): 10 to 16 s each on 4 vCPUs (AMD EPYC).", "search for a reaction's path, with the learned potential OrbMol-v2, 2 runs (13 atoms): 365 to 693 s each on 16 vCPUs (AMD EPYC).", "ωB97X-D3(BJ) saddle search and vibrations, and single points in four functionals, in PySCF (13 atoms): 2,623 s on 8 vCPUs (AMD EPYC).", "ωB97X-V saddle search and vibrations, and single points in four functionals, in PySCF (13 atoms): 2,172 s on 32 vCPUs (AMD EPYC).", "ωB97X-D3(BJ) relaxation of a complex, its vibrations, and single points in four functionals, in PySCF (13 atoms): 1,503 s on 8 vCPUs (AMD EPYC).", "CCSD(T) in a triple-zeta basis, and MP2 in that and a quadruple-zeta one, in PySCF (13 atoms): 2,840 s on 32 vCPUs (AMD EPYC).", "CCSD(T) in a triple-zeta basis, and MP2 in that and a quadruple-zeta one, in PySCF, 2 runs (9 to 11 atoms): 1,198 to 2,108 s each on 16 vCPUs (AMD EPYC).", "CCSD(T) in a triple-zeta basis, and MP2 in that and a quadruple-zeta one, in PySCF, 2 runs (2 to 4 atoms): 4 to 8 s each on 4 vCPUs (AMD EPYC)."]}